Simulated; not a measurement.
{"series": "Core-level shifts of the host's atoms around a guest on a site of B next to C on a site of B in cubic BN", "what_changes": "the guest and the charge, and with them at times the shape or the kind of site", "about": "These values are gathered from the members' own records, and the series may have further members that aren't given here. A pair of members is compared in the methods that have both. The methods disagree on it if two put it in opposite orders, each by more than any stated margin, and it's otherwise too close to tell if one is within that margin. Signs are counted likewise. A percentage is null where the mean size is within the margin. Agreement between methods doesn't show that they're right.", "quantities": [{"quantity": "the N 1s shift of any N that is bonded to H, or else of the defect's own N, or else of the one whose bonds it changes most, or if our count of bonds finds none, of the one within 5.5 Å that has the largest initial-state shift, against its own site in the perfect crystal (or, if it's on none, the mean of the sites), in eV", "methods_and_checks": ["Each is a ΔSCF shift in VASP, with a whole core hole, on r²SCAN's structure in a cell of 216 sites, and is positive for a higher binding energy. A small v is a vacancy. This method missed its lab check: r²SCAN's shifts of hosts' atoms were a mean 56% off those measured for the same bonds at surfaces, at interfaces and in films, mostly too large at charged defects and too small at neutral ones, and its shifts of guests were 89% off. That of Si–H in silicon had the wrong sign, and no metal's line was checked."], "members": [{"member": "Be_B–C_B(0)", "note": "The N is on or near a site of its own, 1.5 Å from the nearest part of the defect, and has 1 C at 1.46 Å, 2 B at 1.56 to 1.57 Å and 1 Be at 1.68 Å. Another N's initial-state shift in r²SCAN is the other way, -1.24 eV against this one's +0.24.", "r²SCAN": 0.27, "HSE06": 0.28, "PBEsol": 0.26}, {"member": "C_B–C_B(0)", "note": "The N is on or near a site of its own, 1.5 Å from the nearest part of the defect, and has 2 C at 1.47 Å and 2 B at 1.59 Å. Another N shifts the other way, by -2.11 eV in r²SCAN.", "r²SCAN": 1.73, "HSE06": 1.81, "PBEsol": 1.67}], "agreement": {"margin": 0.1, "all methods": {"on_each_member's_sign": {"agree": 2, "disagree": 0}, "on_each_pair's_order": {"agree": 1, "disagree": 0}}, "HSE06 against r²SCAN": {"on_each_member's_sign": {"agree": 2, "disagree": 0}, "on_each_pair's_order": {"agree": 1, "disagree": 0}, "mean_difference": 0.045, "mean_absolute_difference_as_percent_of_the_mean_size": 4.5, "mean_absolute_difference_in_changes_between_members_as_percent_of_their_mean_size": 4.8}, "PBEsol against r²SCAN": {"on_each_member's_sign": {"agree": 2, "disagree": 0}, "on_each_pair's_order": {"agree": 1, "disagree": 0}, "mean_difference": -0.035, "mean_absolute_difference_as_percent_of_the_mean_size": 3.5, "mean_absolute_difference_in_changes_between_members_as_percent_of_their_mean_size": 3.4}}}]}